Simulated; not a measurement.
{"material": "Fm-3m YSe(100) on P2₁3 ZrOS(100)", "family": "metals on semiconductors and insulators", "design": {"substrate": "ZrOS", "film": "YSe", "fit": 1}, "method": "One abrupt interface between two stoichiometric slabs in vacuum, at 0 K, with the film strained to the substrate. Indices are on the axes of each space group's standard setting. Each crystal was relaxed beforehand in r²SCAN+rVV10 in VASP. The learned potential PET-MAD ranked its faces and endings, and with D3 chose the arrangement, and but for magnetic metals and some other magnets set the film's thinning and inner displacements and each slab's far face, which DFT holds as they are. r²SCAN+rVV10 in our DFT code (PAW, 480 eV, dipole correction) relaxed up to 6 Å on each side of the interface, and the same atoms of each slab alone, for up to three pairs of endings. The values are those of the pair with the highest work of separation less the cost of its two cuts, which is the potential's less what the bare slabs gain in DFT. Band edges are those of the unstrained bulk crystals in HSE06, plus any spin–orbit shift from r²SCAN in VASP, lined up by the atoms' potentials in each slab's middle, and followed to the interface along any field there.", "check_against_measurements": {"summary": "The barriers were compared with published measurements on 249 pairs, whatever face was measured and with a pair's two barriers related by its measured gap, and were 0.45 eV off for electrons and 0.53 for holes (root mean square), with the largest misses on wide gaps. Their differences between two substrates under one metal beat predicting none, though for electrons only narrowly without the gaps of over 5 eV, but those between two metals on one substrate didn't: they were 0.44 eV off against 0.38, though 70% of those measured at 0.2 eV or more had the right sign. The works were compared with those of 62 pairs, mostly from liquid drops on ceramics or glass and then raised by 28% (the median by which the solid metals' calculated surface energies exceed their liquids' measured surface tensions), and were 0.76 J/m² too high on average, most of all on nitrides, SiC and diamond, and their differences were worse than predicting none (1.04 against 0.54 J/m²). The dipole is unchecked. Where two metals' barriers were calculated to differ by 0.65 eV or more, the measured difference was typically a third of that, so a ranking of metals is the calculation's, and may not hold in real contacts. The 25 electron barriers that were calculated at 0.6 eV or less, with 1.5 eV or more for holes, were 0.5 eV too low on average. About a fifth of the library was added after this comparison: most of its magnets, ordered alloys and semimetals, every crystal of over 24 atoms, and those with Pr, Nd or a noble gas. Eleven electron barriers with those metals, seven of them Cr's, were then 0.77 eV off, or 0.43 without Cr on BN, which was 2.2 eV too low. Three more were stopped unfinished.", "properties": {"electron barrier": {"bar": "missed, with an error in a change of substrate of 0.63 eV, against a bar of 0.40 and 1.31 for predicting no change", "least_change_taken_as_resolved": "0.65 eV"}, "hole barrier": {"bar": "missed, with an error in a change of substrate of 0.80 eV, against a bar of 0.40 and 1.71 for predicting no change", "least_change_taken_as_resolved": "0.8 eV"}}, "failed": {"a barrier's change between two metals on one substrate": "an error of 0.44 eV, against a bar of 0.40 and 0.38 for predicting no change", "work of separation": "an error in a change of 1.04 J/m², against a bar of 0.45 and 0.54 for predicting no change"}}, "known_limit": "Against measurements of liquid metals on crystals with a gap, this method's works of separation did worse than predicting no change. They are those of ideal, clean faces, and can be many times the measured ones, above all on diamond, SiC and nitrides.", "warnings": ["Nothing tests how far the two crystals would react in time, or whether this interface could be grown. Other faces, endings or oxygen contents can give very different values."], "substrate": {"formula": "ZrOS", "space_group": "P2_13", "lattice_lengths_A": [5.708, 5.708, 5.708], "face": "(100)", "cells_in_the_ending": 1, "outer_planes_before_relaxing": "OS, Zr at 0.5 Å, Zr at 1.4 Å, OS at 1.9 Å", "on_the_relaxed_bare_face": "each element's outermost atom lies at a depth of 0.0 Å for S, 0.1 Å for O and 0.7 Å for Zr", "hse06_gap_eV": 3.48, "r2scan_rvv10_gap_without_spin_orbit_coupling_eV": 2.82, "spin_orbit_coupling_included": true, "bare_ionisation_energy_eV": 6.9, "bare_electron_affinity_eV": 3.42}, "film": {"formula": "YSe", "space_group": "Fm-3m", "lattice_lengths_A": [5.742, 5.742, 5.742], "face": "(100)", "cells_in_the_ending": 1, "outer_planes_before_relaxing": "YSe, YSe at 2.9 Å", "on_the_relaxed_bare_face": "each element's outermost atom lies at a depth of 0.0 Å for Se and 0.5 Å for Y", "note": "The lattice lengths are the unstrained crystal's, and the bare levels the strained film's.", "bare_work_function_eV": 2.74}, "fit": "2 cells of YSe(100) on 1 of ZrOS(100), with [010] along [010], in 32.6 Å² and 62 atoms; the film is strained by −0.6% and −0.6% in the plane and +0.4% along its normal", "values": {"electron_barrier_eV": 0.54, "hole_barrier_eV": 2.94, "work_of_separation_J_per_m2": 1.71, "shortest_distance_across_A": 2.24, "interface_dipole_eV": -1.22}, "standard_errors": {}, "definitions": {"electron_barrier_eV": "The substrate's conduction edge less the Fermi level.", "hole_barrier_eV": "The Fermi level less the substrate's valence edge.", "work_of_separation_J_per_m2": "The energy to part the interface into two relaxed slabs, with the film still strained.", "shortest_distance_across_A": "The shortest distance between an atom of the substrate and one of the film.", "interface_dipole_eV": "How far joining raises the film's levels against the substrate's, from where a common vacuum level puts them."}, "search": ["the learned potential PET-MAD, with D3's dispersion, relaxed 30 placings of 3 pairs of endings, and has a work of separation of 1.86 J/m² for this one", "ZrOS ends, before relaxing and in one cell of its face, in OS, Zr at 0.5 Å, Zr at 1.4 Å, OS at 1.9 Å", "YSe ends, before relaxing and in one cell of its face, in YSe, YSe at 2.9 Å"], "other_endings": ["in the same DFT with ZrOS ending in Zr, OS at 0.5 Å, OS at 1.5 Å, Zr at 2.0 Å, which ranks 0.25 J/m² behind: electron barrier 0.81 eV, hole barrier 2.67 eV, dipole −0.21 eV and work of separation 1.57 J/m², with a bare ionisation energy of 5.62 eV for ZrOS and Y–O nearest across (its joined cell's furthest atom, of Y, moved 0.62 Å)", "in the same DFT with ZrOS ending in S, O at 1.0 Å, Zr at 1.5 Å, Zr at 2.3 Å, which ranks 0.55 J/m² behind: electron barrier 0.51 eV, hole barrier 2.97 eV, dipole −2.02 eV and work of separation 1.15 J/m², with a bare ionisation energy of 7.73 eV for ZrOS and Y–O nearest across (its joined cell's furthest atom, of Y, moved 0.98 Å)"], "bonding": "shortest distance across 2.24 Å (Y–O, the film's atom first); contacts within 1.17 times their covalent radii and 0.7 Å of both atoms' shortest: Y–O 6.1 per nm² at 2.24–2.49 Å, Y–S 6.1 per nm² at 2.65–2.79 Å, Se–Zr 3.1 per nm² at 3.01 Å", "structure": {"cell_A": [[5.708, 0.0, 0.0], [0.0, 5.708, 0.0], [0.0, 0.0, 46.08]], "symbols": "S O Zr Zr O S S O Zr Zr O S S O Zr Zr O S S O Zr Zr O S S O Zr Zr O S S O Zr Zr O S S O Zr Zr O S Y Se Y Se Y Se Y Se Y Se Y Se Y Se Y Se Y Se Y Se", "substrate_atoms": 42, "positions_from_the_learned_potential_A": [[2.58, 2.35, 6.5], [5.41, 3.29, 6.66], [1.19, 4.28, 7.35], [4.66, 1.9, 7.89], [0.55, 0.47, 8.17], [3.43, 5.22, 8.42], [0.51, 3.27, 9.51], [3.44, 2.31, 9.51], [1.83, 0.99, 9.8], [3.85, 3.9, 10.78], [2.3, 5.19, 11.18], [5.26, 0.46, 11.26], [2.38, 2.38, 12.22], [5.17, 3.39, 12.29], [1.02, 4.69, 12.77], [4.69, 1.83, 13.58], [0.54, 0.54, 14.06], [3.33, 5.24, 14.13], [0.47, 3.33, 15.08], [3.39, 2.31, 15.14], [1.83, 1.02, 15.63], [3.88, 3.88, 16.44], [2.31, 5.17, 16.92], [5.24, 0.47, 16.99], [2.38, 2.38, 17.93], [5.17, 3.39, 18.0], [1.02, 4.69, 18.48], [4.69, 1.83, 19.29], [0.54, 0.54, 19.77], [3.33, 5.24, 19.84], [0.47, 3.33, 20.8], [3.4, 2.3, 20.95], [1.81, 1.02, 21.3], [3.88, 3.91, 22.12], [2.31, 5.17, 22.57], [5.27, 0.5, 22.65], [2.33, 2.4, 23.94], [5.15, 3.43, 23.67], [1.02, 4.69, 24.14], [4.79, 1.77, 24.86], [0.35, 0.25, 25.64], [3.27, 5.44, 25.38], [1.81, 1.66, 39.17], [1.81, 4.51, 39.58], [1.82, 4.51, 36.59], [1.82, 1.66, 36.44], [1.82, 1.66, 33.65], [1.82, 4.51, 33.65], [1.8, 4.49, 30.85], [1.8, 1.64, 30.72], [1.79, 1.56, 26.8], [1.91, 4.4, 28.08], [4.67, 4.51, 39.17], [4.67, 1.66, 39.58], [4.67, 1.66, 36.59], [4.67, 4.51, 36.44], [4.67, 4.51, 33.65], [4.67, 1.66, 33.65], [4.65, 1.69, 30.81], [4.66, 4.54, 30.68], [4.86, 4.63, 27.32], [4.61, 1.79, 27.9]], "relaxed_positions_A": [[2.58, 2.35, 6.5], [5.41, 3.29, 6.66], [1.19, 4.28, 7.35], [4.66, 1.9, 7.89], [0.55, 0.47, 8.17], [3.43, 5.22, 8.42], [0.51, 3.27, 9.51], [3.44, 2.31, 9.51], [1.83, 0.99, 9.8], [3.85, 3.9, 10.78], [2.3, 5.19, 11.18], [5.26, 0.46, 11.26], [2.38, 2.38, 12.22], [5.17, 3.39, 12.29], [1.02, 4.69, 12.77], [4.69, 1.83, 13.58], [0.54, 0.54, 14.06], [3.33, 5.24, 14.13], [0.47, 3.33, 15.08], [3.39, 2.31, 15.14], [1.83, 1.02, 15.63], [3.88, 3.88, 16.44], [2.31, 5.17, 16.92], [5.24, 0.47, 16.99], [2.38, 2.38, 17.93], [5.17, 3.39, 18.0], [1.02, 4.69, 18.48], [4.69, 1.83, 19.29], [0.54, 0.54, 19.77], [3.33, 5.24, 19.84], [0.47, 3.33, 20.78], [3.4, 2.31, 20.91], [1.82, 1.02, 21.32], [3.86, 3.89, 22.16], [2.3, 5.17, 22.57], [5.27, 0.49, 22.65], [2.35, 2.38, 23.86], [5.18, 3.41, 23.65], [1.02, 4.67, 24.17], [4.8, 1.77, 24.86], [0.42, 0.27, 25.64], [3.32, 5.38, 25.37], [1.84, 1.67, 39.21], [1.84, 4.52, 39.62], [1.84, 4.52, 36.64], [1.84, 1.66, 36.48], [1.84, 1.66, 33.69], [1.84, 4.52, 33.69], [1.84, 4.51, 30.84], [1.83, 1.66, 30.76], [1.85, 1.57, 26.78], [1.94, 4.41, 28.09], [4.69, 4.52, 39.21], [4.69, 1.67, 39.62], [4.69, 1.66, 36.64], [4.69, 4.52, 36.48], [4.69, 4.52, 33.69], [4.69, 1.66, 33.69], [4.68, 1.71, 30.79], [4.7, 4.55, 30.71], [4.91, 4.66, 27.36], [4.65, 1.81, 27.87]], "largest_force_eV_per_A": 0.064}, "run_times": ["structure search with the learned potential PET-MAD and D3 (62 atoms): 208 s on 16 vCPUs (AMD EPYC).", "r²SCAN+rVV10 potentials and edges of a bulk crystal in our DFT code (12 atoms): 5 s on 16 vCPUs (AMD EPYC).", "HSE06 band edges of a bulk crystal in our DFT code (12 atoms): 12 s on 16 vCPUs (AMD EPYC).", "r²SCAN+rVV10 relaxation of a slab in our DFT code, 7 runs (20 to 62 atoms): 41 to 225 s each on 16 vCPUs (AMD EPYC, Intel Xeon).", "r²SCAN+rVV10 single point of a slab in our DFT code, 7 runs (20 to 62 atoms): 25 to 151 s each on 16 vCPUs (AMD EPYC, Intel Xeon)."]}